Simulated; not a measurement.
{"material": "R-3m Ba₃As₂O₈(01-12) on I-42d CuGaSe₂(110)", "family": "junctions of semiconductors and insulators", "design": {"substrate": "CuGaSe2", "film": "Ba3As2O8", "fit": 1}, "method": "One abrupt interface between two stoichiometric slabs in vacuum, at 0 K, with the film strained to the substrate. Indices are on the axes of each space group's standard setting. Each crystal was relaxed beforehand in r²SCAN+rVV10 in VASP. The learned potential PET-MAD ranked its faces and endings, and with D3 chose the arrangement, and but for magnetic metals and some other magnets set the film's thinning and inner displacements and each slab's far face, which DFT holds as they are. r²SCAN+rVV10 in our DFT code (PAW, 480 eV, dipole correction) relaxed up to 6 Å on each side of the interface, and the same atoms of each slab alone, for up to three pairs of endings. The values are those of the pair with the highest work of separation less the cost of its two cuts, which is the potential's less what the bare slabs gain in DFT. Band edges are those of the unstrained bulk crystals in HSE06, plus any spin–orbit shift from r²SCAN in VASP, lined up by the atoms' potentials in each slab's middle, and followed to the interface along any field there.", "check_against_measurements": {"summary": "The valence offsets were compared with published measurements on 103 pairs, whatever face was measured, and the conduction offsets on 40, many of them derived from measured gaps. They were 0.91 and 0.93 eV off (root mean square). Half of the valence offsets were within 0.38 eV, but 19 missed by over 1 eV, and the worst by 3.9 eV. Sorted afterwards, those with a face that is said to be made neutral by a partly filled plane, or with a warning of a field, did no better than predicting no change, and those with a gap of over 6 eV were about 1.2 eV off. The work and the dipole are unchecked. About a fifth of the library was added after this comparison: most of its magnets, ordered alloys and semimetals, every crystal of over 24 atoms, and those with Pr, Nd or a noble gas.", "properties": {"valence offset": {"bar": "missed, with a mean error in a change of 0.92 eV, against a bar of 0.35 and 1.76 for predicting no change", "least_change_taken_as_resolved": "0.95 eV"}, "conduction offset": {"bar": "missed, with a mean error in a change of 0.70 eV, against a bar of 0.35 and 1.42 for predicting no change", "least_change_taken_as_resolved": "0.95 eV"}}}, "known_limit": "Our DFT code often warns that a k-mesh, which is shifted off Γ, lacks the crystal's symmetry. For 107 bulk crystals with that warning, the HSE06 gaps were within 0.1 eV of VASP's. Its effect on the slabs is untested.", "warnings": ["Nothing tests how far the two crystals would react in time, or whether this interface could be grown. Other faces, endings or oxygen contents can give very different values."], "substrate": {"formula": "CuGaSe2", "space_group": "I-42d", "lattice_lengths_A": [5.594, 5.594, 11.04], "face": "(110)", "cells_in_the_ending": 1, "outer_planes_before_relaxing": "CuGaSe₂, CuGaSe₂ at 2.0 Å", "on_the_relaxed_bare_face": "each element's outermost atom lies at a depth of 0.0 Å for Se, 0.9 Å for Ga and 0.9 Å for Cu", "hse06_gap_eV": 1.36, "r2scan_rvv10_gap_without_spin_orbit_coupling_eV": 0.59, "spin_orbit_coupling_included": true, "bare_ionisation_energy_eV": 5.6, "bare_electron_affinity_eV": 4.23}, "film": {"formula": "Ba3As2O8", "space_group": "R-3m", "lattice_lengths_A": [5.752, 5.752, 21.204], "face": "(01-12)", "cells_in_the_ending": 1, "outer_planes_before_relaxing": "BaO, O at 0.5 Å, As at 1.2 Å, BaO₄ at 2.0 Å", "on_the_relaxed_bare_face": "each element's outermost atom lies at a depth of 0.0 Å for O, 0.5 Å for Ba and 1.2 Å for As", "note": "The lattice lengths are the unstrained crystal's, and the bare levels the strained film's.", "hse06_gap_eV": 6.27, "r2scan_rvv10_gap_without_spin_orbit_coupling_eV": 5.1, "spin_orbit_coupling_included": true, "bare_ionisation_energy_eV": 6.76, "bare_electron_affinity_eV": 0.49}, "fit": "2 cells of Ba₃As₂O₈(01-12) on 2 of CuGaSe₂(110), with [01-1-1] along [1-10], in 87.3 Å² and 200 atoms; the film is strained by +1.3% and −4.0% in the plane and +0.9% along its normal", "values": {"valence_offset_eV": -3.2, "conduction_offset_eV": 1.71, "work_of_separation_J_per_m2": 0.73, "shortest_distance_across_A": 1.94, "interface_dipole_eV": -2.04, "alignment": "straddling (type I), with the lower conduction edge in CuGaSe₂ and the higher valence edge in CuGaSe₂"}, "standard_errors": {}, "definitions": {"valence_offset_eV": "The film's valence edge less the substrate's.", "conduction_offset_eV": "The film's conduction edge less the substrate's.", "work_of_separation_J_per_m2": "The energy to part the interface into two relaxed slabs, with the film still strained.", "shortest_distance_across_A": "The shortest distance between an atom of the substrate and one of the film.", "interface_dipole_eV": "How far joining raises the film's levels against the substrate's, from where a common vacuum level puts them."}, "search": ["the learned potential PET-MAD, with D3's dispersion, relaxed 32 placings, and has a work of separation of 0.78 J/m² for this one", "CuGaSe₂ ends, before relaxing and in one cell of its face, in CuGaSe₂, CuGaSe₂ at 2.0 Å", "Ba₃As₂O₈ ends, before relaxing and in one cell of its face, in BaO, O at 0.5 Å, As at 1.2 Å, BaO₄ at 2.0 Å"], "other_endings": [], "bonding": "shortest distance across 1.94 Å (O–Ga, the film's atom first); contacts within 1.17 times their covalent radii and 0.7 Å of both atoms' shortest: O–Ga 2.3 per nm² at 1.94 Å, O–Cu 1.1 per nm² at 2.15 Å, Ba–Se 4.6 per nm² at 3.10–3.23 Å, Ba–Cu 1.1 per nm² at 3.34 Å", "structure": {"cell_A": [[4.608, 6.431, 0.0], [-8.974, 6.431, 0.0], [0.0, 0.0, 56.0]], "symbols": "Se Cu Ga Se Se Cu Ga Se Se Cu Ga Se Se Cu Ga Se Se Cu Ga Se Se Cu Ga Se Se Cu Ga Se Se Cu Ga Se Se Cu Ga Se Se Cu Ga Se Se Cu Ga Se Se Cu Ga Se Se Cu Ga Se Se Cu Ga Se Se Cu Ga Se Se Cu Ga Se Se Cu Ga Se Se Cu Ga Se Se Cu Ga Se Se Cu Ga Se Se Cu Ga Se Se Cu Ga Se Se Cu Ga Se Se Cu Ga Se O Ba O As O O Ba O O As O Ba O O Ba O As O O Ba O O As O Ba O O Ba O As O O Ba O O As O Ba O O Ba O As O O Ba O O As O Ba O O Ba O As O O Ba O O As O Ba O O Ba O As O O Ba O O As O Ba O O Ba O As O O Ba O O As O Ba O O Ba O As O O Ba O O As O Ba O", "substrate_atoms": 96, "positions_from_the_learned_potential_A": [[-1.15, 5.7, 7.49], [-3.68, 9.84, 8.1], [-5.9, 6.82, 8.07], [-5.58, 8.9, 7.15], [0.1, 2.42, 9.51], [-6.47, 9.46, 9.29], [-2.25, 6.43, 9.49], [2.31, 5.52, 9.5], [-5.54, 8.83, 11.44], [-5.59, 6.42, 11.45], [-3.25, 9.66, 11.46], [-1.07, 5.65, 11.48], [2.34, 5.64, 13.42], [-2.18, 6.43, 13.44], [2.3, 3.22, 13.44], [0.02, 2.4, 13.45], [-1.07, 5.61, 15.4], [-3.27, 9.65, 15.42], [-5.58, 6.43, 15.42], [-5.54, 8.85, 15.43], [0.04, 2.42, 17.38], [2.3, 3.22, 17.39], [-2.18, 6.43, 17.39], [2.33, 5.61, 17.41], [-5.56, 8.83, 19.36], [-5.58, 6.43, 19.37], [-3.27, 9.65, 19.37], [-1.05, 5.64, 19.39], [2.34, 5.64, 21.34], [-2.18, 6.43, 21.35], [2.3, 3.22, 21.35], [0.02, 2.4, 21.37], [-1.07, 5.61, 23.31], [-3.27, 9.65, 23.33], [-5.58, 6.43, 23.33], [-5.54, 8.85, 23.34], [0.1, 2.41, 25.21], [-6.6, 9.65, 25.37], [-2.17, 6.44, 25.33], [2.32, 5.63, 25.34], [-5.53, 8.88, 27.37], [-5.57, 6.51, 27.11], [-3.21, 9.59, 27.34], [-1.02, 5.68, 27.32], [2.13, 5.45, 29.47], [4.16, 6.4, 28.75], [2.17, 3.1, 29.38], [-0.07, 2.34, 29.0], [-7.94, 5.7, 7.49], [-1.49, 3.41, 8.1], [0.89, 6.82, 8.07], [-3.4, 2.47, 7.15], [-2.09, 8.85, 9.51], [0.32, 9.46, 9.29], [4.54, 6.43, 9.49], [-4.49, 5.52, 9.5], [1.25, 8.83, 11.44], [1.21, 6.42, 11.45], [-1.07, 3.23, 11.46], [-7.86, 5.65, 11.48], [-4.45, 5.64, 13.42], [-0.0, 0.0, 13.44], [0.12, 9.65, 13.44], [-2.16, 8.83, 13.45], [-3.25, 12.05, 15.4], [-1.09, 3.22, 15.42], [1.21, 6.43, 15.42], [-3.36, 2.42, 15.43], [-2.14, 8.85, 17.38], [-4.49, 3.22, 17.39], [-0.0, 0.0, 17.39], [-4.47, 5.61, 17.41], [1.23, 8.83, 19.36], [1.21, 6.43, 19.37], [-1.09, 3.22, 19.37], [-7.84, 5.64, 19.39], [-4.45, 5.64, 21.34], [-0.0, 0.0, 21.35], [-4.49, 3.22, 21.35], [-2.16, 8.83, 21.37], [-3.25, 12.05, 23.31], [-1.09, 3.22, 23.33], [1.21, 6.43, 23.33], [-3.36, 2.42, 23.34], [-2.15, 8.85, 25.28], [0.13, 9.59, 25.35], [-4.37, 12.85, 25.31], [-4.44, 5.58, 25.27], [-3.31, 2.38, 27.3], [1.33, 6.35, 27.41], [-1.08, 3.3, 27.1], [-7.8, 5.59, 27.27], [-4.6, 5.94, 29.18], [-2.25, 6.31, 29.32], [-4.38, 3.62, 29.08], [-1.93, 8.76, 29.23], [-3.02, 9.49, 48.85], [-4.85, 11.67, 48.37], [-4.63, 7.24, 48.06], [-3.7, 8.55, 47.61], [-7.45, 5.75, 46.78], [-0.65, 0.88, 46.78], [-7.18, 8.43, 46.65], [2.08, 4.75, 46.63], [-4.66, 9.58, 46.63], [-6.17, 5.09, 45.89], [-0.79, 3.11, 45.15], [-4.84, 11.68, 44.78], [-2.26, 10.55, 44.66], [-6.52, 9.36, 44.22], [-3.91, 8.25, 44.06], [-8.09, 7.13, 43.66], [-7.2, 8.4, 43.0], [2.67, 5.53, 42.3], [-4.1, 10.42, 42.31], [-6.2, 5.06, 42.15], [-5.97, 7.79, 42.0], [0.8, 2.9, 41.99], [-5.07, 11.36, 41.3], [-4.15, 12.6, 40.61], [-3.87, 8.31, 40.28], [-5.78, 10.4, 40.09], [-5.5, 6.01, 39.66], [-7.41, 8.1, 39.47], [-2.52, 10.24, 39.14], [-6.21, 5.04, 38.45], [-5.31, 8.61, 37.75], [1.39, 3.86, 37.76], [-5.08, 11.35, 37.6], [-0.49, 1.23, 37.45], [-7.18, 5.98, 37.44], [-4.08, 8.01, 36.75], [1.27, 6.07, 36.07], [-7.36, 8.17, 35.73], [-4.74, 7.04, 35.51], [-4.4, 12.3, 35.11], [-6.44, 4.73, 34.98], [-6.03, 10.05, 34.64], [-5.14, 11.3, 33.95], [0.29, 2.23, 32.95], [-6.54, 6.99, 33.15], [-4.02, 7.94, 33.02], [-3.89, 10.62, 33.04], [2.8, 5.87, 33.09], [-7.53, 7.82, 32.06], [-6.47, 8.87, 31.16], [-1.9, 1.38, 31.4], [-8.29, 6.73, 31.04], [1.46, 6.27, 48.85], [-0.37, 8.46, 48.37], [-0.15, 4.02, 48.06], [0.79, 5.33, 47.61], [-2.96, 2.53, 46.78], [-5.14, 4.09, 46.78], [-2.69, 5.22, 46.65], [-2.41, 7.97, 46.63], [-0.17, 6.36, 46.63], [-1.69, 1.87, 45.89], [-5.28, 6.33, 45.15], [-0.36, 8.47, 44.78], [2.23, 7.33, 44.66], [-2.03, 6.15, 44.22], [0.57, 5.03, 44.06], [-3.6, 3.92, 43.66], [-2.71, 5.18, 43.0], [-1.82, 8.75, 42.3], [0.39, 7.21, 42.31], [-1.71, 1.84, 42.15], [-1.48, 4.58, 42.0], [-3.69, 6.12, 41.99], [-0.59, 8.15, 41.3], [0.33, 9.39, 40.61], [0.62, 5.09, 40.28], [-1.3, 7.19, 40.09], [-1.01, 2.79, 39.66], [-2.92, 4.88, 39.47], [1.96, 7.02, 39.14], [-1.72, 1.83, 38.45], [-0.82, 5.4, 37.75], [-3.1, 7.07, 37.76], [-0.6, 8.14, 37.6], [-4.97, 4.44, 37.45], [-2.7, 2.77, 37.44], [0.41, 4.8, 36.75], [-3.18, 9.26, 36.07], [-2.87, 4.95, 35.75], [-0.29, 3.84, 35.51], [0.03, 9.08, 35.12], [-1.96, 1.53, 34.99], [-1.57, 6.84, 34.43], [-0.63, 8.14, 33.86], [-4.34, 5.26, 32.79], [-2.17, 3.64, 33.13], [0.3, 4.89, 33.05], [0.66, 7.5, 33.0], [-1.64, 9.15, 32.98], [-3.05, 4.54, 31.99], [-1.98, 5.65, 31.3], [-2.05, 11.15, 31.34], [-3.63, 3.37, 30.84]], "relaxed_positions_A": [[-1.15, 5.7, 7.49], [-3.68, 9.84, 8.1], [-5.9, 6.82, 8.07], [-5.58, 8.9, 7.15], [0.1, 2.42, 9.51], [-6.47, 9.46, 9.29], [-2.25, 6.43, 9.49], [2.31, 5.52, 9.5], [-5.54, 8.83, 11.44], [-5.59, 6.42, 11.45], [-3.25, 9.66, 11.46], [-1.07, 5.65, 11.48], [2.34, 5.64, 13.42], [-2.18, 6.43, 13.44], [2.3, 3.22, 13.44], [0.02, 2.4, 13.45], [-1.07, 5.61, 15.4], [-3.27, 9.65, 15.42], [-5.58, 6.43, 15.42], [-5.54, 8.85, 15.43], [0.04, 2.42, 17.38], [2.3, 3.22, 17.39], [-2.18, 6.43, 17.39], [2.33, 5.61, 17.41], [-5.56, 8.83, 19.36], [-5.58, 6.43, 19.37], [-3.27, 9.65, 19.37], [-1.05, 5.64, 19.39], [2.34, 5.64, 21.34], [-2.18, 6.43, 21.35], [2.3, 3.22, 21.35], [0.02, 2.4, 21.37], [-1.07, 5.61, 23.31], [-3.27, 9.65, 23.33], [-5.58, 6.43, 23.33], [-5.54, 8.85, 23.34], [0.1, 2.42, 25.22], [-6.63, 9.68, 25.34], [-2.17, 6.44, 25.32], [2.32, 5.64, 25.35], [-5.55, 8.86, 27.35], [-5.6, 6.5, 27.14], [-3.23, 9.57, 27.33], [-1.03, 5.7, 27.34], [2.13, 5.43, 29.46], [4.11, 6.43, 28.69], [2.2, 3.07, 29.36], [-0.07, 2.36, 29.02], [-7.94, 5.7, 7.49], [-1.49, 3.41, 8.1], [0.89, 6.82, 8.07], [-3.4, 2.47, 7.15], [-2.09, 8.85, 9.51], [0.32, 9.46, 9.29], [4.54, 6.43, 9.49], [-4.49, 5.52, 9.5], [1.25, 8.83, 11.44], [1.21, 6.42, 11.45], [-1.07, 3.23, 11.46], [-7.86, 5.65, 11.48], [-4.45, 5.64, 13.42], [0.0, 0.0, 13.44], [0.12, 9.65, 13.44], [-2.16, 8.83, 13.45], [-3.25, 12.05, 15.4], [-1.09, 3.22, 15.42], [1.21, 6.43, 15.42], [-3.36, 2.42, 15.43], [-2.14, 8.85, 17.38], [-4.49, 3.22, 17.39], [0.0, 0.0, 17.39], [-4.47, 5.61, 17.41], [1.23, 8.83, 19.36], [1.21, 6.43, 19.37], [-1.09, 3.22, 19.37], [-7.84, 5.64, 19.39], [-4.45, 5.64, 21.34], [0.0, 0.0, 21.35], [-4.49, 3.22, 21.35], [-2.16, 8.83, 21.37], [-3.25, 12.05, 23.31], [-1.09, 3.22, 23.33], [1.21, 6.43, 23.33], [-3.36, 2.42, 23.34], [-2.15, 8.85, 25.28], [0.12, 9.61, 25.33], [-4.37, 12.85, 25.3], [-4.45, 5.59, 25.29], [-3.32, 2.39, 27.29], [1.32, 6.37, 27.41], [-1.08, 3.32, 27.11], [-7.82, 5.59, 27.27], [-4.58, 5.95, 29.2], [-2.24, 6.35, 29.32], [-4.38, 3.61, 29.07], [-1.95, 8.76, 29.23], [-3.03, 9.49, 48.82], [-4.86, 11.68, 48.34], [-4.64, 7.24, 48.03], [-3.7, 8.55, 47.58], [-7.46, 5.75, 46.75], [-0.66, 0.88, 46.75], [-7.19, 8.44, 46.63], [2.07, 4.76, 46.6], [-4.67, 9.58, 46.6], [-6.18, 5.09, 45.86], [-0.8, 3.12, 45.12], [-4.85, 11.69, 44.75], [-2.27, 10.55, 44.64], [-6.53, 9.37, 44.19], [-3.92, 8.25, 44.03], [-8.1, 7.14, 43.63], [-7.21, 8.4, 42.97], [2.66, 5.54, 42.27], [-4.1, 10.43, 42.28], [-6.21, 5.06, 42.12], [-5.98, 7.8, 41.97], [0.79, 2.91, 41.96], [-5.08, 11.37, 41.27], [-4.16, 12.61, 40.58], [-3.88, 8.31, 40.25], [-5.79, 10.41, 40.06], [-5.51, 6.01, 39.63], [-7.42, 8.1, 39.44], [-2.53, 10.24, 39.11], [-6.21, 5.05, 38.42], [-5.32, 8.62, 37.72], [1.38, 3.86, 37.73], [-5.09, 11.36, 37.57], [-0.5, 1.23, 37.42], [-7.19, 5.99, 37.41], [-4.09, 8.02, 36.72], [1.27, 6.09, 36.09], [-7.37, 8.17, 35.68], [-4.73, 7.05, 35.47], [-4.39, 12.33, 35.09], [-6.44, 4.74, 34.93], [-6.01, 10.09, 34.73], [-5.14, 11.3, 33.96], [0.3, 2.24, 32.97], [-6.54, 7.0, 33.17], [-4.01, 7.91, 32.94], [-3.92, 10.6, 33.05], [2.78, 5.85, 33.1], [-7.52, 7.83, 32.07], [-6.46, 8.86, 31.17], [-1.92, 1.36, 31.39], [-8.31, 6.73, 31.08], [1.46, 6.28, 48.82], [-0.37, 8.46, 48.34], [-0.15, 4.03, 48.03], [0.78, 5.34, 47.58], [-2.97, 2.54, 46.75], [-5.15, 4.1, 46.75], [-2.7, 5.22, 46.63], [-2.42, 7.97, 46.6], [-0.18, 6.36, 46.6], [-1.69, 1.88, 45.86], [-5.29, 6.33, 45.12], [-0.36, 8.47, 44.75], [2.22, 7.34, 44.64], [-2.04, 6.15, 44.19], [0.57, 5.04, 44.03], [-3.61, 3.92, 43.63], [-2.72, 5.18, 42.97], [-1.82, 8.75, 42.27], [0.38, 7.21, 42.28], [-1.72, 1.85, 42.12], [-1.49, 4.58, 41.97], [-3.7, 6.12, 41.96], [-0.59, 8.15, 41.27], [0.33, 9.39, 40.58], [0.61, 5.1, 40.25], [-1.3, 7.19, 40.06], [-1.02, 2.79, 39.63], [-2.93, 4.89, 39.44], [1.96, 7.03, 39.11], [-1.73, 1.83, 38.42], [-0.83, 5.4, 37.72], [-3.11, 7.08, 37.73], [-0.6, 8.14, 37.57], [-4.98, 4.45, 37.42], [-2.7, 2.77, 37.41], [0.4, 4.8, 36.72], [-3.18, 9.28, 36.09], [-2.88, 4.95, 35.69], [-0.29, 3.86, 35.48], [0.03, 9.09, 35.11], [-1.97, 1.52, 34.96], [-1.57, 6.86, 34.45], [-0.64, 8.15, 33.86], [-4.38, 5.22, 32.82], [-2.19, 3.63, 33.14], [0.26, 4.9, 32.97], [0.65, 7.5, 33.0], [-1.65, 9.16, 32.98], [-3.08, 4.52, 32.0], [-2.02, 5.65, 31.34], [-2.09, 11.15, 31.31], [-3.64, 3.35, 30.84]], "largest_force_eV_per_A": 0.02}, "run_times": ["structure search with the learned potential PET-MAD and D3 (200 atoms): 436 s on 16 vCPUs (AMD EPYC).", "r²SCAN+rVV10 potentials and edges of a bulk crystal in our DFT code, 2 runs (8 to 13 atoms): 7 to 8 s each on 16 vCPUs (AMD EPYC).", "HSE06 band edges of a bulk crystal in our DFT code, 2 runs (8 to 13 atoms): 14 to 15 s each on 16 vCPUs (AMD EPYC).", "r²SCAN+rVV10 relaxation of a slab in our DFT code, 3 runs (96 to 200 atoms): 69 to 1,027 s each on 16 vCPUs (AMD EPYC).", "r²SCAN+rVV10 single point of a slab in our DFT code, 3 runs (96 to 200 atoms): 97 to 618 s each on 16 vCPUs (AMD EPYC)."]}